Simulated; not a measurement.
{"property": "nucleation of a metal on a surface: a small cluster, flat against heaped", "metal": "Sb", "atoms": 2, "substrate": "θ-TaN(0001), with a full layer of NH in the places of the next N", "series": ["Sb clusters on θ-TaN(0001), with a full layer of NH in the places of the next N, by the number of atoms", "Clusters of 2 atoms on θ-TaN(0001), with a full layer of NH in the places of the next N, by the metal", "Clusters of 2 Sb atoms, by the substrate"], "slab": "The slab was cut from the bulk crystal, with 7 atomic layers, and Ta outermost on both sides before its top was covered. The lowest 3 are held at the bulk's places. Its cell has 108 atoms. θ-TaN has the structure of WC, and isn't the usual hexagonal phase, ε. Barrier films are mostly cubic or amorphous. The full, ordered layer is an idealised ending.", "method": "Plane-wave PAW DFT, with a dipole correction, a 3×3 k-mesh and 0.15 eV of Gaussian smearing, from which the energies are extrapolated to none. PBEsol (cutoff 510 eV) chose the structures. r²SCAN+rVV10 (510 eV) and RPBE (510 eV) relaxed those again wherever they give a value, with no wider search. All are on r²SCAN+rVV10's lattice. In the DFT code each final energy had a search for lower electronic states with collinear spins, which doesn't try every magnetic order. There is no spin–orbit, zero-point or thermal term, and no vibrations were calculated. The free atom is in each method's lowest state, which needn't be the real atom's.", "search": "The learned potentials PET-MAD-S v1.6.0 and PET-OMat-S v1.0.0 (with D3) and a third one relaxed 406 random, grown and altered starts, some of them as deep as the lone adatom, and any that split or came within 4.3 Å of its periodic image was dropped. PBEsol at 450 eV on a 2×2 k-mesh shifted off Γ began to relax 14 of their low structures, and went on with 4, of which 2 had the full settings. A potential also chose some of the relaxations' steps, but every structure here ends on DFT's own forces (at most 0.06 eV/Å, or 0.08 in the other relaxed methods). The lone adatom was relaxed from a structure that another search had found.", "definitions": "A cluster is heaped if an atom sits on top of others, or stands over 1.2 Å above one and clearly further from the slab, so an upright one counts. Any other is called flat, and can be tilted, puckered or even three-dimensional. Either may be a saddle. One under which a bond of the slab has parted counts apart, as reacted. Reactions, alloying and defects weren't searched for. But for their difference, the energies are of the lower of flat and heaped, and a positive binding is a gain.", "known_errors": "This method missed our own marks against measurements. In r²SCAN+rVV10, dimers' binding on metals had a median error of 47% (0.09 eV; always guessing the measured median gives 34%), too strong in 6 of 14, with the right sign in 10 of 11 changes over 0.1 eV. Lone atoms' binding, nearly all on metals, had a median error of 26% (0.53 eV; always guessing the measured median gives 15%), too strong in 21 of 26, with the right sign in 48 of 62 changes over 0.1 eV. Whether the flat cluster of six is the lower gave the observed wetting in 50 of 59 pairs, and wrongly said 'wets' in 9 and 'does not wet' in 0, while guessing that metals alone are wetted gets 50. No nitride, silica or passivated face was among these. A search of twice the effort from another seed, on 25 random pairs of this sort, ended over 0.1 eV lower for 8 of 129 structures and as much higher for 1 (by at most 1.2 eV, or 11% of that one's binding against free atoms). It found 6 forms that the first hadn't, and missed 3. With a denser mesh (and a metal one layer thicker) or a wider sheet, the binding per atom of 12 clusters of four against free atoms moved by at most 0.09 eV (2%). Heaped less flat moved by at most 0.11 eV (10% of its mean size), but for one case whose new search missed the lowest heap, by 2.0 eV.", "doubts": ["Some of these results are doubtful; see the notes after them."], "energies_eV": {"binding per atom, against lone adatoms": {"PBEsol": 0.74, "r²SCAN+rVV10": 0.79, "RPBE": 1.28}, "binding of the last atom, against a lone adatom": {"PBEsol": 1.48, "r²SCAN+rVV10": 1.57, "RPBE": 2.57}, "binding per atom, against free atoms": {"PBEsol": 1.92, "r²SCAN+rVV10": 1.69, "RPBE": 1.46}}, "agreement_on_the_sign": {"binding per atom, against lone adatoms": "all 3 methods agree"}, "forms_not_found": {"heaped": "The potentials' search gave no heaped structure, so DFT tried none."}, "structures_in_PBEsol": {"surface_cell_ang": [[10.15, 0.0], [-5.07, 8.79]], "flat": {"shape": "a line", "raised_atoms": 0, "distances_between_neighbours_ang": [2.51], "each_atom's_nearest_in_the_slab_ang": ["H 2.67", "H 2.86, H 2.93, H 2.93"], "heights_over_the_clean_slab's_highest_atom_but_H_ang": [3.54, 3.4], "largest_move_of_a_slab_atom_but_H_ang": 0.01, "bader_charge_e": -0.14, "atoms'_Hirshfeld_moments_muB": [0.0, 0.0], "moment_of_the_cell_muB": 0.0, "work_function_eV": 3.83, "binding_within_the_cluster_lifted_off_and_frozen_eV": 3.51, "binding_of_that_frozen_cluster_to_the_slab_eV": 0.33, "distance_to_its_periodic_image_ang": 7.6, "atoms_from_its_middle_ang": ["Sb 0.62 1.09 0.07", "Sb -0.62 -1.09 -0.07"], "nearest_slab_atoms_ang": ["H 1.09 1.87 -2.44", "H -1.42 -2.46 -2.44", "H -1.38 0.43 -2.45", "H 1.07 -0.99 -2.45"]}}, "lone_adatom": {"binding_against_the_free_atom_eV": {"PBEsol": 1.18, "r²SCAN+rVV10": 0.9, "RPBE": 0.17}, "in_PBEsol": {"each_atom's_nearest_in_the_slab_ang": ["N 2.13, N 2.13"], "heights_over_the_clean_slab's_highest_atom_but_H_ang": [1.75], "largest_move_of_a_slab_atom_but_H_ang": 0.2, "bader_charge_e": 0.71, "atoms'_Hirshfeld_moments_muB": [0.0], "moment_of_the_cell_muB": 0.0, "work_function_eV": 3.02}}, "free_atom's_unpaired_electrons": {"PBEsol": 3.0, "r²SCAN+rVV10": 3.0, "RPBE": 3.0}, "clean_slab_in_PBEsol": {"work_function_eV": 2.85}, "notes_on_the_results": {"doubts": ["The lone adatom is only metastable. A separate search found one that stretches or opens a bond of the surface, and is more strongly bound by 0.41 eV in r²SCAN+rVV10 (31% of its binding) and 0.47 eV in RPBE (73% of its binding).", "The program questioned the state or energy of the lone adatom in r²SCAN+rVV10 (lower_energy_magnetic_state), the flat cluster in r²SCAN+rVV10 (lower_energy_magnetic_state) and the clean slab in r²SCAN+rVV10 (lower_energy_magnetic_state).", "The clean slab is magnetic in r²SCAN+rVV10, which may be an artefact, and the energies there include whatever of that magnetism the metal quenches."]}, "run_times": ["relaxations with a learned potential, and not DFT, 5 runs (109 to 110 atoms): 1 to 11 s each on one shared H100.", "search for a cluster's structures on the learned potential PET-MAD-S v1.6.0, 2 runs (109 to 110 atoms): 212 to 310 s each on 8 vCPUs (AMD EPYC, Intel Xeon).", "search for a cluster's structures on the learned potential PET-OMat-S v1.0.0, 2 runs (109 to 110 atoms): 100 to 431 s each on 8 vCPUs (AMD EPYC, Intel Xeon).", "PBEsol points of a first look at a cluster, in the DFT code, 3 runs (109 to 110 atoms): 137 to 167 s each on 8 vCPUs (AMD EPYC 9755).", "PBEsol points of a first look at a cluster (first steps chosen on PET-MAD-S v1.6.0, corrected to them), in the DFT code, 6 runs (109 to 110 atoms): 95 to 359 s each on 8 vCPUs (AMD EPYC, AMD EPYC 9755, Intel Xeon).", "PBEsol points of a first look at a cluster (first steps chosen on PET-OMat-S v1.0.0, corrected to them), in the DFT code, 6 runs (109 to 110 atoms): 122 to 359 s each on 8 vCPUs (AMD EPYC 9755, Intel Xeon).", "PBEsol points that relax a cluster, with the search for lower states (first steps chosen on PET-MAD-S v1.6.0, corrected to them), in the DFT code, 3 runs (109 to 110 atoms): 366 to 497 s each on 32 vCPUs (AMD EPYC, Intel Xeon).", "search for a cluster's structures at the lone adatom's depth, on the learned potential PET-MAD-S v1.6.0 (110 atoms): 146 s on 16 vCPUs (Intel Xeon).", "search for a cluster's structures at the lone adatom's depth, on the learned potential PET-OMat-S v1.0.0 (110 atoms): 150 s on 16 vCPUs (Intel Xeon).", "PBEsol points of a first look at a cluster (first steps chosen on PET-MAD-S v1.6.0, corrected to them), in the DFT code, 3 runs (110 atoms): 18 to 19 s each on one H100.", "PBEsol points of a first look at a cluster (first steps chosen on PET-OMat-S v1.0.0, corrected to them), in the DFT code, 3 runs (110 atoms): 16 to 39 s each on one H100.", "r²SCAN+rVV10 points that relax a cluster, with the search for lower states (first steps chosen on PET-MAD-S v1.6.0, corrected to them), in the DFT code (110 atoms): 1,252 s on 32 vCPUs (Intel Xeon).", "RPBE points that relax a cluster, with the search for lower states (first steps chosen on PET-MAD-S v1.6.0, corrected to them), in the DFT code (110 atoms): 799 s on 32 vCPUs (AMD EPYC).", "PBEsol single points of a cluster lifted off its slab, with the search for lower states, in the DFT code (2 atoms): 28 s on 8 vCPUs (Intel Xeon).", "r²SCAN+rVV10 relaxation of a clean slab (108 atoms): 5,467 s on 16 vCPUs (AMD EPYC).", "PBEsol relaxation of a clean slab, 2 runs (108 atoms): 94 to 536 s each on 16 vCPUs (AMD EPYC).", "test of whether clusters break a slab's bonds, on the learned potential PET-MAD-S v1.6.0 (112 atoms): 95 s on 4 vCPUs (Intel Xeon).", "test of whether clusters break a slab's bonds, on the learned potential PET-OMat-S v1.0.0 (112 atoms): 164 s on 4 vCPUs (Intel Xeon).", "drawing of a cluster's random starts, 8 runs (109 to 112 atoms): 3 to 7 s each on 4 vCPUs (AMD EPYC, Intel Xeon).", "PBEsol points that relax a cluster, in the DFT code, 2 runs (109 atoms): 245 to 702 s each on 8 vCPUs (AMD EPYC).", "PBEsol points that relax a cluster, with the search for lower states, in the DFT code, 2 runs (109 atoms): 393 to 707 s each on 32 vCPUs (AMD EPYC, AMD EPYC 9755).", "r²SCAN+rVV10 points that relax a cluster, with the search for lower states, in the DFT code, 2 runs (109 atoms): 3,577 to 4,786 s each on 32 vCPUs (AMD EPYC 9755, Intel Xeon).", "RPBE relaxation of a clean slab, 2 runs (108 atoms): 120 to 1,288 s each on 16 vCPUs (AMD EPYC).", "RPBE points that relax a cluster, with the search for lower states, in the DFT code, 2 runs (109 atoms): 742 to 965 s each on 32 vCPUs (AMD EPYC, AMD EPYC 9755).", "PBEsol points of a first look at a cluster, in the DFT code, 2 runs (109 atoms): 157 to 185 s each on 16 vCPUs (AMD EPYC, Intel Xeon).", "PBEsol points of a first look at a cluster (first steps chosen on PET-MAD-S v1.6.0, corrected to them), in the DFT code, 2 runs (109 atoms): 178 to 242 s each on 16 vCPUs (AMD EPYC, Intel Xeon).", "PBEsol points of a first look at a cluster (first steps chosen on PET-OMat-S v1.0.0, corrected to them), in the DFT code, 3 runs (109 atoms): 153 to 274 s each on 16 vCPUs (AMD EPYC, Intel Xeon).", "PBEsol points that relax a cluster, with the search for lower states, in the DFT code (109 atoms): 56 s on one H100.", "r²SCAN+rVV10 points that relax a cluster, with the search for lower states, in the DFT code (109 atoms): 120 s on one H100.", "RPBE points that relax a cluster, with the search for lower states, in the DFT code (109 atoms): 106 s on one H100.", "PBEsol single point of a clean slab, with the search for lower states, in the DFT code (108 atoms): 505 s on 16 vCPUs (AMD EPYC).", "PBEsol states of a free atom in the DFT code (1 atoms): 46 s on 8 vCPUs (Intel Xeon).", "r²SCAN+rVV10 single point of a clean slab, with the search for lower states, in the DFT code (108 atoms): 3,111 s on 16 vCPUs (AMD EPYC).", "r²SCAN+rVV10 states of a free atom in the DFT code (1 atoms): 122 s on 8 vCPUs (AMD EPYC).", "RPBE single point of a clean slab, with the search for lower states, in the DFT code (108 atoms): 939 s on 16 vCPUs (AMD EPYC).", "RPBE states of a free atom in the DFT code (1 atoms): 24 s on 8 vCPUs (Intel Xeon)."]}